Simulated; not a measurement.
{"material": "amorphous Ge₃₂Te₆₈", "family": "chalcogenide glasses", "design": {"Ge": 32, "As": 0, "Sb": 0, "Si": 0, "Ga": 0, "chalcogens": {"Te": 100}}, "nominal_atomic_percent": {"Ge": 32, "Te": 68.0}, "method": "One small cell of this glass, which a learned potential quenched from the melt. r²SCAN-D3 in the DFT code relaxed the atoms without spin, in a cell whose volume the potential had set, and HSE06 was run on the result. A gap lies between a cell's highest filled and lowest empty levels at Γ. The gap without tail states leaves about four orbitals per hundred atoms out of each band. The formation energy is from the elements' crystals, with no correction. The quench is many orders of magnitude faster than any real melt's, and the glass has no hydrogen or pores, so a deposited film may be denser or lighter. This composition may crystallise or unmix when it is really melted. In tests r²SCAN-D3 lowered the potential's resting cells by 20 to 75 meV/atom, so the potential's structures are approximate.", "check_against_measurements": "None of these values has been checked against measurements.", "atoms_in_the_cell": {"Ge": 25, "Te": 54}, "shows_crystalline_order": false, "formation_energy_ev_per_atom": 0.051, "r2scan_gap_ev": 0.515, "r2scan_gap_without_tail_states_ev": 0.935, "hse06_gap_ev": 0.807, "hse06_gap_without_tail_states_ev": 1.261, "relaxation": {"converged": true, "steps": 33, "energy_change_ev": -4.086, "largest_force_left_ev_per_angstrom": 0.036}, "structure_from_the_learned_potential": {"cubic_cell_side_angstrom": 13.963, "positions_angstrom": {"Ge": [[12.07, 1.269, 13.467], [13.429, 8.63, 1.713], [5.243, 7.303, 8.928], [3.73, 5.342, 8.403], [9.495, 1.694, 5.524], [8.601, 13.703, 6.837], [0.122, 10.637, 7.986], [0.483, 13.343, 3.147], [4.672, 0.329, 13.844], [2.818, 11.74, 1.501], [3.443, 1.111, 9.082], [9.912, 0.9, 10.344], [11.835, 1.97, 4.247], [3.762, 3.526, 11.981], [8.763, 8.633, 9.658], [6.348, 6.938, 3.358], [6.435, 10.452, 1.431], [5.006, 6.347, 0.149], [13.303, 11.332, 13.622], [2.057, 2.891, 5.94], [12.164, 11.935, 5.537], [11.595, 5.216, 1.94], [3.22, 10.728, 9.142], [6.674, 13.855, 3.267], [8.59, 7.366, 0.913]], "Te": [[12.699, 5.666, 5.53], [3.293, 4.038, 0.577], [12.326, 10.585, 11.144], [7.732, 2.235, 3.697], [10.524, 11.996, 7.672], [13.758, 8.108, 11.292], [7.293, 10.436, 8.489], [0.27, 13.82, 0.21], [7.02, 1.43, 13.442], [12.357, 9.348, 5.127], [12.645, 3.116, 11.705], [12.07, 3.667, 7.42], [0.74, 2.098, 3.715], [0.196, 5.736, 2.455], [2.303, 5.208, 10.58], [8.023, 12.621, 1.414], [1.398, 9.672, 0.036], [11.023, 2.636, 1.629], [4.17, 0.504, 2.527], [9.306, 3.718, 7.172], [4.386, 10.47, 3.349], [5.206, 3.056, 8.288], [1.116, 1.899, 8.17], [7.171, 5.191, 1.512], [11.815, 0.392, 8.616], [4.511, 12.806, 8.224], [11.594, 13.356, 3.382], [4.523, 2.09, 5.679], [2.269, 9.195, 7.291], [0.816, 9.543, 3.843], [10.3, 5.892, 4.113], [11.984, 6.471, 9.945], [9.545, 9.681, 11.921], [3.965, 7.571, 2.412], [6.142, 8.458, 6.707], [10.903, 6.659, 13.861], [10.811, 8.146, 8.113], [7.635, 0.355, 9.207], [1.065, 5.581, 13.74], [10.386, 13.459, 12.512], [7.489, 6.361, 9.93], [6.88, 12.349, 5.387], [0.57, 12.716, 6.257], [1.16, 11.888, 10.208], [2.148, 5.506, 6.302], [2.93, 1.035, 11.726], [4.615, 11.703, 13.376], [8.225, 8.84, 3.129], [11.465, 10.523, 1.31], [9.959, 3.386, 11.159], [6.379, 3.48, 11.671], [6.325, 5.771, 5.651], [7.001, 8.558, 13.147], [4.353, 9.026, 10.744]]}}, "structure_relaxed_by_dft": {"cubic_cell_side_angstrom": 13.963, "positions_angstrom": {"Ge": [[12.199, 1.365, 13.318], [12.668, 8.741, 1.861], [5.318, 7.331, 9.067], [4.002, 5.191, 8.598], [9.732, 1.828, 5.514], [8.697, 13.946, 6.907], [0.048, 10.336, 8.146], [0.905, 13.844, 3.592], [4.414, 0.449, 0.874], [1.842, 11.417, 2.296], [4.088, 1.08, 8.598], [9.787, 1.079, 10.501], [12.025, 2.544, 4.386], [4.08, 2.754, 11.888], [8.979, 8.4, 9.666], [6.195, 6.335, 3.336], [5.182, 10.065, 1.543], [3.982, 5.515, 0.166], [13.095, 11.517, 13.672], [2.594, 3.225, 5.646], [12.142, 12.338, 5.425], [11.676, 5.463, 1.566], [3.395, 10.897, 8.808], [6.946, 13.446, 3.492], [8.272, 7.475, 0.803]], "Te": [[12.866, 6.086, 5.474], [3.01, 2.691, 0.35], [12.199, 11.033, 11.206], [8.194, 1.736, 3.321], [10.817, 12.582, 7.742], [0.114, 8.972, 10.602], [7.63, 10.22, 8.394], [0.37, 13.858, 13.736], [6.821, 0.579, 13.727], [11.147, 9.952, 4.937], [12.581, 3.1, 11.319], [12.272, 3.745, 7.082], [0.873, 2.813, 3.736], [0.226, 6.157, 2.06], [2.551, 4.54, 10.705], [7.28, 11.942, 1.403], [0.835, 9.596, 0.314], [11.327, 2.836, 1.437], [4.319, 0.067, 3.5], [9.497, 4.011, 6.997], [3.761, 10.302, 3.794], [5.754, 3.202, 8.533], [1.797, 1.819, 7.696], [7.682, 5.068, 1.6], [12.023, 0.852, 9.113], [4.77, 12.764, 7.417], [12.082, 13.918, 3.318], [5.032, 2.866, 4.597], [2.312, 9.247, 7.148], [13.742, 9.262, 4.328], [10.585, 6.041, 3.905], [12.481, 6.692, 10.176], [9.352, 9.731, 11.95], [3.695, 6.479, 2.586], [6.125, 8.513, 6.859], [10.672, 7.092, 13.673], [11.024, 7.836, 8.158], [7.619, 0.174, 9.364], [1.357, 5.779, 13.481], [10.278, 13.584, 12.663], [7.51, 6.254, 9.987], [7.8, 11.96, 5.418], [0.592, 12.781, 6.113], [1.342, 11.975, 9.985], [2.392, 5.673, 6.556], [3.639, 0.353, 11.037], [3.41, 12.088, 0.066], [7.415, 8.676, 3.12], [11.097, 11.164, 1.24], [9.817, 3.559, 11.407], [6.594, 3.171, 12.432], [6.305, 5.234, 5.685], [6.874, 8.763, 12.936], [4.44, 9.273, 10.662]]}}, "run_times": ["a learned potential's quench at 0.5 K/ps in LAMMPS, 4 melts to a run, 4 runs (400 atoms): 4,197 to 5,186 s each on 4 vCPUs (AMD EPYC, Intel Xeon).", "a learned potential's quench of 6 small cells in LAMMPS (81 atoms): 156 s on 4 vCPUs (Intel Xeon).", "r²SCAN-D3 relaxation, 6 runs (79 to 81 atoms): 152 to 741 s each on 16 vCPUs (AMD EPYC, Intel Xeon).", "r²SCAN-D3 single point, 6 runs (79 to 81 atoms): 11 to 29 s each on 16 vCPUs (AMD EPYC, Intel Xeon).", "HSE06 single point, 6 runs (79 to 81 atoms): 29 to 151 s each on 16 vCPUs (AMD EPYC, Intel Xeon)."]}